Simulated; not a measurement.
{"property": "wetting of a surface by a metal: the energies of its first pseudomorphic layers", "metal": "Ta", "substrate": "bare ZrN(100)", "series": ["Whole layers on bare ZrN(100), by the metal", "Whole layers of Ta, by the substrate"], "slab": "The slab was cut from the bulk crystal, with 8 atomic layers. The lowest 2 are held at the bulk's places. Its cell has 16 atoms. ", "method": "Plane-wave PAW DFT, with a dipole correction, a 15×15 k-mesh and 0.15 eV of Gaussian smearing, from which the energies are extrapolated to none. r²SCAN+rVV10 (cutoff 510 eV) chose the structures. PBEsol (510 eV), rev-vdW-DF2 (510 eV) and RPBE (510 eV) relaxed those again wherever they give a value, with no wider search. All are on r²SCAN+rVV10's lattice. In the DFT code each final energy had a search for lower electronic states with collinear spins, which doesn't try every magnetic order. There is no spin–orbit, zero-point or thermal term, and no vibrations were calculated. The free atom is in each method's lowest state, which needn't be the real atom's.", "search": "Each layer has one atom in the face's smallest cell. It was relaxed from several symmetric places on each of the lowest stacks so far. Each method then relaxed the best again from a shifted start with no symmetry, while the other places may be saddles. The face's smallest cell allows nothing with a longer period, such as a slightly denser or looser layer, a dislocation, a ripple, or an alloy or antiferromagnetic order within a layer, any of which could lie lower. The clean face is unreconstructed too, which favours wetting where the real one reconstructs.", "definitions": "A layer's energy is the best stack's with it less the best without it, for each atom, over the unstrained bulk metal. If the first is negative, a whole layer is lower than large islands on this bare surface, so the metal wets it in equilibrium. If it's positive, this pseudomorphic layer alone doesn't wet.", "known_errors": "This method missed our own mark against measurements. In r²SCAN+rVV10 the first layer's sign gave the observed growth in 29 of 35 pairs, and wrongly said 'wets' in 1 and 'does not wet' in 5, while guessing that metals alone are wetted gets 29. Most of the latter misses are cobalt's. Real growth needn't be in equilibrium, and no nitride or carbide was among those pairs. On twelve of their own faces, metals' layers, which should be zero, were within 0.04 eV of it (about 1% of their cohesive energies). The smallest cell can hold a layer that isn't stable. ", "layers'_energies_over_the_bulk_metal_eV": {"layer 1": {"r²SCAN+rVV10": 1.45, "PBEsol": 1.44, "rev-vdW-DF2": 1.37, "RPBE": 1.43}, "layer 2": {"r²SCAN+rVV10": -0.46, "PBEsol": -0.43, "rev-vdW-DF2": -0.41, "RPBE": -0.34}, "layer 3": {"r²SCAN+rVV10": -0.29, "PBEsol": -0.32, "rev-vdW-DF2": -0.29, "RPBE": -0.24}}, "agreement_on_the_sign": {"layer 1": "all 4 methods agree", "layer 2": "all 4 methods agree", "layer 3": "all 4 methods agree"}, "first_layer's_change_of_the_surface_energy_J_per_m2": {"r²SCAN+rVV10": 2.21, "PBEsol": 2.2, "rev-vdW-DF2": 2.1, "RPBE": 2.19}, "first_layer's_binding_against_free_atoms_eV": {"r²SCAN+rVV10": 6.86, "PBEsol": 7.49, "rev-vdW-DF2": 6.89, "RPBE": 6.05}, "free_atom's_unpaired_electrons": {"r²SCAN+rVV10": 3.0, "PBEsol": 3.0, "rev-vdW-DF2": 3.0, "RPBE": 3.0}, "bulk_metal_cohesive_energy_eV": {"r²SCAN+rVV10": 8.3, "PBEsol": 8.93, "rev-vdW-DF2": 8.26, "RPBE": 7.48}, "in_r²SCAN+rVV10": {"surface_cell_ang": [[2.693, -1.795], [1.795, 2.693]], "bulk_metal": "bcc, with a = 3.294 Å", "principal_strains_of_the_layers_percent": {"against its own bcc (100)": [-1.8, -1.8]}, "clean_slab": {"work_function_eV": 2.23}, "with 1 layer": {"neighbours_beneath_from_the_first_layer_up": ["1 N at 2.06 Å, and straight above N at a depth of 2.06 Å"], "top_layer's_other_places_over_this_one_eV": {"2 N at 2.39 Å and 2 Zr at 2.80 Å": 1.91, "1 Zr at 2.83 Å, and straight above Zr at a depth of 2.83 Å": 2.55}, "bader_charges_from_the_first_layer_up_e": [0.13], "Hirshfeld_moments_from_the_first_layer_up_muB": [0.47], "top_layer's_d_band_centre_within_-10_to_8_eV_of_the_Fermi_level_eV": 0.78, "work_function_eV": 4.3, "atoms_ang": ["Zr 0.000 0.000 2.000", "N 2.244 0.449 2.000", "N 0.000 0.000 4.289", "Zr 2.244 0.449 4.289", "Zr 0.000 0.000 6.575", "N 2.244 0.449 6.592", "N 0.000 0.000 8.859", "Zr 2.244 0.449 8.881", "Zr 0.000 0.000 11.166", "N 2.244 0.449 11.147", "N 0.000 0.000 13.469", "Zr 2.244 0.449 13.419", "Zr 0.000 0.000 15.752", "N 2.244 0.449 15.727", "Zr 2.244 0.449 18.023", "N 0.000 0.000 17.993", "Ta 0.000 0.000 20.054"]}, "with 2 layers": {"neighbours_beneath_from_the_first_layer_up": ["1 N at 2.19 Å, and straight above N at a depth of 2.19 Å", "4 Ta at 2.70 Å, and straight above Zr at a depth of 3.44 Å"], "bader_charges_from_the_first_layer_up_e": [0.13, -0.1], "Hirshfeld_moments_from_the_first_layer_up_muB": [0.0, 0.0], "top_layer's_d_band_centre_within_-10_to_8_eV_of_the_Fermi_level_eV": 1.04, "work_function_eV": 3.98, "atoms_ang": ["Zr 0.000 0.000 2.000", "N 2.244 0.449 2.000", "N 0.000 0.000 4.289", "Zr 2.244 0.449 4.289", "Zr 0.000 0.000 6.574", "N 2.244 0.449 6.593", "N 0.000 0.000 8.859", "Zr 2.244 0.449 8.883", "Zr 0.000 0.000 11.169", "N 2.244 0.449 11.143", "N 0.000 0.000 13.480", "Zr 2.244 0.449 13.410", "Zr 0.000 0.000 15.767", "N 2.244 0.449 15.747", "Zr 2.244 0.449 18.122", "N 0.000 0.000 17.942", "Ta 0.000 0.000 20.131", "Ta 2.244 0.449 21.565"]}, "with 3 layers": {"neighbours_beneath_from_the_first_layer_up": ["1 N at 2.18 Å, and straight above N at a depth of 2.18 Å", "4 Ta at 2.78 Å, and straight above Zr at a depth of 3.64 Å", "4 Ta at 2.73 Å and 1 Ta at 3.07 Å, and straight above Ta at a depth of 3.07 Å"], "bader_charges_from_the_first_layer_up_e": [0.19, -0.02, -0.09], "Hirshfeld_moments_from_the_first_layer_up_muB": [0.0, 0.0, 0.0], "top_layer's_d_band_centre_within_-10_to_8_eV_of_the_Fermi_level_eV": 0.85, "work_function_eV": 3.92, "atoms_ang": ["Zr 0.000 0.000 2.000", "N 2.244 0.449 2.000", "N 0.000 0.000 4.289", "Zr 2.244 0.449 4.289", "Zr 0.000 0.000 6.567", "N 2.244 0.449 6.599", "N 0.000 0.000 8.846", "Zr 2.244 0.449 8.891", "Zr 0.000 0.000 11.158", "N 2.244 0.449 11.148", "N 0.000 0.000 13.478", "Zr 2.244 0.449 13.404", "Zr 0.000 0.000 15.772", "N 2.244 0.449 15.724", "Zr 2.244 0.449 18.076", "N 0.000 0.000 17.958", "Ta 0.000 0.000 20.133", "Ta 2.244 0.449 21.713", "Ta 4.488 0.898 23.199"]}}, "run_times": ["r²SCAN+rVV10 relaxation of a clean slab (16 atoms): 335 s on 16 vCPUs (Intel Xeon).", "r²SCAN+rVV10 relaxation of whole layers, with the search for lower states, in the DFT code, 8 runs (17 to 19 atoms): 175 to 1,104 s each on 16 vCPUs (AMD EPYC, Intel Xeon).", "r²SCAN+rVV10 relaxation of whole layers from a shifted start, with no symmetry, in the DFT code, 7 runs (17 to 19 atoms): 100 to 255 s each on 16 vCPUs (AMD EPYC, Intel Xeon).", "PBEsol relaxation of a clean slab (16 atoms): 60 s on 16 vCPUs (Intel Xeon).", "PBEsol relaxation of whole layers, with the search for lower states, in the DFT code, 3 runs (17 to 19 atoms): 99 to 202 s each on 16 vCPUs (AMD EPYC, Intel Xeon).", "PBEsol relaxation of whole layers from a shifted start, with no symmetry, in the DFT code, 3 runs (17 to 19 atoms): 80 to 217 s each on 16 vCPUs (AMD EPYC, Intel Xeon).", "rev-vdW-DF2 relaxation of a clean slab (16 atoms): 21 s on 16 vCPUs (AMD EPYC).", "rev-vdW-DF2 relaxation of whole layers, with the search for lower states, in the DFT code, 3 runs (17 to 19 atoms): 91 to 156 s each on 16 vCPUs (AMD EPYC).", "rev-vdW-DF2 relaxation of whole layers from a shifted start, with no symmetry, in the DFT code, 3 runs (17 to 19 atoms): 88 to 527 s each on 16 vCPUs (AMD EPYC, Intel Xeon).", "RPBE relaxation of a clean slab (16 atoms): 52 s on 16 vCPUs (Intel Xeon).", "RPBE relaxation of whole layers, with the search for lower states, in the DFT code, 3 runs (17 to 19 atoms): 77 to 230 s each on 16 vCPUs (AMD EPYC, Intel Xeon).", "RPBE relaxation of whole layers from a shifted start, with no symmetry, in the DFT code, 3 runs (17 to 19 atoms): 109 to 322 s each on 16 vCPUs (AMD EPYC, Intel Xeon).", "r²SCAN+rVV10 single point of a clean slab, with the search for lower states, in the DFT code (16 atoms): 161 s on 16 vCPUs (AMD EPYC).", "r²SCAN+rVV10 states of a free atom in the DFT code (1 atoms): 64 s on 8 vCPUs (AMD EPYC).", "r²SCAN+rVV10 relaxation of a bulk metal in the DFT code (1 atoms): 15 s on 8 vCPUs (AMD EPYC).", "PBEsol single point of a clean slab, with the search for lower states, in the DFT code (16 atoms): 219 s on 16 vCPUs (Intel Xeon).", "PBEsol states of a free atom in the DFT code (1 atoms): 22 s on 8 vCPUs (AMD EPYC).", "PBEsol relaxation of a bulk metal in the DFT code (1 atoms): 12 s on 8 vCPUs (AMD EPYC).", "rev-vdW-DF2 single point of a clean slab, with the search for lower states, in the DFT code (16 atoms): 340 s on 16 vCPUs (Intel Xeon).", "rev-vdW-DF2 states of a free atom in the DFT code (1 atoms): 44 s on 8 vCPUs (AMD EPYC).", "rev-vdW-DF2 relaxation of a bulk metal in the DFT code (1 atoms): 13 s on 8 vCPUs (AMD EPYC).", "RPBE single point of a clean slab, with the search for lower states, in the DFT code (16 atoms): 247 s on 16 vCPUs (Intel Xeon).", "RPBE states of a free atom in the DFT code (1 atoms): 22 s on 8 vCPUs (AMD EPYC).", "RPBE relaxation of a bulk metal in the DFT code (1 atoms): 14 s on 8 vCPUs (AMD EPYC)."]}